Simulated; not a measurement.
{"subject": "Diffusion of C as an interstitial along the (112)[1-10] symmetric tilt boundary of WSi2 (C11b)", "series": ["Interstitials diffusing along the (112)[1-10] symmetric tilt boundary of WSi2 (C11b), in which the moving element changes", "Diffusion of C as an interstitial along grain boundaries of WSi2 (C11b), in which the boundary changes"], "method": "Plane-wave PAW r²SCAN, at a cutoff of 390 eV, with no spin–orbit coupling, zero-point energy, tunnelling or entropy. The periodic cell has 168 sites and one defect, 9.1 Å from its images. Its size is fixed, as are the atoms at its second boundary, 14.1 Å away. The perfect crystal's cell has 81 sites, and meshes that are about as dense. The perfect crystal's lowest form, and another that our calculation of its segregation found, were also relaxed in r²SCAN in a cell of 432 sites, where that method puts the other one lower. That changes its lowest energy by -0.09 eV in r²SCAN, -0.08 eV in PBEsol and -0.11 eV in RPBE, and the segregation energies count from there. The perfect crystal's barriers are still the smaller cell's. A learned potential proposed the defect's forms and the hops between them, some of several atoms at once, within about 4.5 Å of the boundary. An optimiser of ours then relaxed on r²SCAN's forces the forms that might be lowest, and the forms and saddles of the lowest routes, aiming at 0.03 eV/Å, on 5 k-points and with a Gaussian smearing of 0.25 eV. Those runs had no spin. Hops in which atoms pass from site to site in a ring round the cell, or that take an antisite about half its width from the rest of the defect, were left out. Each relaxed hop was traced from end to end, in steps that move no atom by more than about 1 Å, so a short one may have no points but its ends and its top. No frequencies were calculated. Each energy is a single point on 24 k-points, with a search for lower electronic states, extrapolated from a smearing of 0.15 eV. There the program solves a few k-points and interpolates to the rest, and the search's trials take a coarser mesh. The other methods are such single points on r²SCAN's deciding structures, on 24 k-points, scaled to their own volume of WSi2: PBEsol (390 eV, lengths × 0.9988) and RPBE (390 eV, lengths × 1.011). Lengths, charges and moments are r²SCAN's. A route is a chain of hops that carries C on without end, at least partly along the named direction, and its migration barrier is its highest point over that defect's lowest form. Each migration barrier counts from the lowest state in its own cell, so where the boundary binds the mover it can have a higher one than the crystal and still carry more.", "known_errors": "In random cases without a gap, a second search, twice as hard and on another potential, changed the easiest direction's value by 0.03 eV on average (2% of the mean value), and by over 0.1 eV in 4 of 32, and the other direction's by 0.02 eV on average (1% of the mean value), and by over 0.1 eV in 3 of 32. In tests, mostly of metals' grain boundaries, a new search in a cell of about twice the area changed the easiest direction's value by 0.15 eV on average (8% of the mean value), and by over 0.1 eV in 7 of 12, and the other direction's by 0.13 eV on average (6% of the mean value), and by over 0.1 eV in 3 of 11. One ordered boundary or interface at 0 K isn't a real one, which is more disordered and has many routes. In MoSi2 and WSi2 a defect's energy can converge slowly with the cell's size. So a weak binding's sign may differ at a lower coverage. ", "lab_check": "Too few measurements could be compared to pass or fail our migration barriers in conducting compounds. The mean error of r²SCAN was 1.56 eV for 3 loosely measured activation energies of guests in films of TiN (205% of their size, with all of ours too high). Such measurements disagree widely, and a film may have open gaps between its grains.", "clean_boundary": {"method": "r²SCAN", "crystal": "C11b", "disorientation_deg": 60.27, "energy_J_m2": 1.663, "excess_volume_A": 0.39, "work_of_separation_J_m2": 3.43, "roomiest_hole_radius_A": 2.3, "roomiest_hole_radius_in_the_bulk_A": 1.74, "repeat_in_coincidence_cells": 1, "found_by": "A search of 8,055 trials on interatomic potentials, ranked by the learned PET-MAD, varied the grains' slide, the boundary's number of atoms and its repeat, at the crystal's composition. r²SCAN relaxed the lowest candidates, and this is the lowest of those that ended soundly, or the simplest that ties with it. Another form lies within 3% of its energy."}, "in_the_perfect_crystal": [{"defect": "C as an interstitial", "searched": {"PET-MAD": {"starts": 34, "forms": 4, "paths": 92}, "r²SCAN": {"forms": 3, "paths": 1, "further_tops_looked_at": 12}}, "forms": [{"form": "A", "C": {"neighbours_A": {"Si": [1.83, 1.83, 1.95], "W": [2.01, 2.19]}, "next_atom_beyond_those_A": 2.47, "Voronoi_volume_A3": 8.4, "Bader_charge_e": -2.63}, "over_the_lowest_form_eV": {"r²SCAN": 0.0}}, {"form": "B", "C": {"neighbours_A": {"Si": [1.76, 1.76], "W": [1.98]}, "next_atom_beyond_those_A": 2.31, "Voronoi_volume_A3": 9.7, "Bader_charge_e": -2.37}, "over_the_lowest_form_eV": {"r²SCAN": 0.55}}], "main_hops": [{"hop": 1, "between_forms": ["A", "B"], "atoms_that_move_A": [["C", 1.69]], "C_at_the_top": {"neighbours_A": {"Si": [1.74, 1.9], "W": [1.95, 2.14]}, "next_atom_beyond_those_A": 2.66, "Voronoi_volume_A3": 9.6, "Bader_charge_e": -2.12}, "top_over_its_two_ends_eV": {"r²SCAN": [0.88, 0.33]}, "top_over_the_lowest_form_eV": {"r²SCAN": 0.88}}], "lowest_route_in_any_direction": {"hops_in_a_repeat": 4, "repeat_A": 3.21, "highest_hop": 1, "migration_barrier_eV": {"r²SCAN": 0.88, "PBEsol": 0.92, "RPBE": 0.8}}}], "at_the_boundary": [{"defect": "C as an interstitial", "searched": {"PET-MAD": {"starts": 65, "forms": 9, "paths": 71}, "r²SCAN": {"forms": 3, "paths": 4, "further_tops_looked_at": 4}}, "forms": [{"form": "A", "C": {"height_A": 0.0, "neighbours_A": {"W": [2.1, 2.1, 2.24, 2.25], "Si": [2.31, 2.31]}, "next_atom_beyond_those_A": 2.89, "Voronoi_volume_A3": 10.9}, "over_the_lowest_form_eV": {"r²SCAN": 0.0}}, {"form": "B", "C": {"height_A": 1.19, "neighbours_A": {"W": [1.94, 1.95], "Si": [2.03, 2.04, 2.04]}, "next_atom_beyond_those_A": 3.02, "Voronoi_volume_A3": 10.7, "Bader_charge_e": -2.14}, "over_the_lowest_form_eV": {"r²SCAN": 0.31}}, {"form": "C", "C": {"height_A": 0.0, "neighbours_A": {"Si": [1.91, 1.91, 1.97, 1.97], "W": [1.99]}, "next_atom_beyond_those_A": 3.24, "Voronoi_volume_A3": 9.8, "Bader_charge_e": -2.7}, "over_the_lowest_form_eV": {"r²SCAN": 1.09}}], "main_hops": [{"hop": 1, "between_forms": ["A", "B"], "atoms_that_move_A": [["C", 1.75]], "C_at_the_top": {"height_A": 0.48, "neighbours_A": {"W": [1.96, 2.01], "Si": [2.18, 2.21]}, "next_atom_beyond_those_A": 2.69, "Voronoi_volume_A3": 11.6}, "top_over_its_two_ends_eV": {"r²SCAN": [0.74, 0.43]}, "top_over_the_lowest_form_eV": {"r²SCAN": 0.74}}, {"hop": 2, "between_forms": ["C", "A"], "atoms_that_move_A": [["C", 2.55]], "C_at_the_top": {"height_A": 0.04, "neighbours_A": {"Si": [1.82, 1.83, 2.23, 2.3], "W": [1.93]}, "next_atom_beyond_those_A": 3.18, "Voronoi_volume_A3": 10.9}, "top_over_its_two_ends_eV": {"r²SCAN": [0.11, 1.2]}, "top_over_the_lowest_form_eV": {"r²SCAN": 1.2}}, {"hop": 3, "between_forms": ["A", "C"], "atoms_that_move_A": [["C", 2.71]], "C_at_the_top": {"height_A": 0.48, "neighbours_A": {"Si": [1.86, 1.95]}, "next_atom_beyond_those_A": 2.24, "Voronoi_volume_A3": 10.9}, "top_over_its_two_ends_eV": {"r²SCAN": [1.41, 0.32]}, "top_over_the_lowest_form_eV": {"r²SCAN": 1.41}}, {"hop": 4, "between_forms": ["B", "B"], "atoms_that_move_A": [["C", 2.07]], "C_at_the_top": {"height_A": 1.38, "neighbours_A": {"Si": [1.79, 1.83], "W": [1.98]}, "next_atom_beyond_those_A": 2.45, "Voronoi_volume_A3": 11.2, "Bader_charge_e": -2.23}, "top_over_its_two_ends_eV": {"r²SCAN": [1.2, 1.2]}, "top_over_the_lowest_form_eV": {"r²SCAN": 1.51}}], "lowest_route_along_[1-10]": {"hops_in_a_repeat": 3, "repeat_A": {"[1-10]": 4.54, "[11-1]": 0.0}, "highest_hop": 4, "migration_barrier_eV": {"r²SCAN": 1.51, "PBEsol": 1.82, "RPBE": 1.46}}, "lowest_route_along_[11-1]": {"hops_in_a_repeat": 2, "repeat_A": {"[1-10]": 0.0, "[11-1]": 4.52}, "highest_hop": 3, "migration_barrier_eV": {"r²SCAN": 1.41, "PBEsol": 1.52, "RPBE": 1.42}}}], "result": {"in the perfect crystal": {"migration_barrier_eV": {"r²SCAN": 0.88, "PBEsol": 0.92, "RPBE": 0.8}}, "along [1-10]": {"migration_barrier_eV": {"r²SCAN": 1.51, "PBEsol": 1.82, "RPBE": 1.46}}, "along [11-1]": {"migration_barrier_eV": {"r²SCAN": 1.41, "PBEsol": 1.52, "RPBE": 1.42}}, "segregation_energy_eV_negative_if_bound": {"r²SCAN": -2.2, "PBEsol": -2.22, "RPBE": -1.97}, "easiest_top_over_the_lowest_state_in_the_perfect_crystal_eV": {"r²SCAN": -0.78, "PBEsol": -0.71, "RPBE": -0.55}, "easiest_direction_less_the_perfect_crystal_eV": {"r²SCAN": 0.53, "PBEsol": 0.6, "RPBE": 0.63}, "agreement": "The methods agree on the sign. In r²SCAN, PBEsol and RPBE the migration barrier is higher along the boundary. They span 0.10 eV, or 16% of the largest.", "with_the_segregation_energy_counted": {"about": "That difference plus the segregation energy is the change in the activation energy of the flux that this defect carries, while it's dilute and in equilibrium with the perfect crystal. A strongly bound one soon fills its sites, and then gains less. Another defect may carry more.", "easiest_direction_less_the_perfect_crystal_eV": {"r²SCAN": -1.67, "PBEsol": -1.63, "RPBE": -1.35}, "agreement": "The methods agree on the sign. In r²SCAN, PBEsol and RPBE that flux has a lower activation energy along the boundary. They span 0.32 eV, or 19% of the largest."}, "log10_rates": {"about": "The common logarithm of (kT/h) exp(−E/kT), per second, with that migration barrier as E. The prefactor is assumed, and entropies and correlation are left out, so it may be off by a few powers of ten. It's for a defect that is already there.", "at_100_C": {"easiest direction": {"r²SCAN": -6.2, "PBEsol": -7.6, "RPBE": -6.3, "spread": 1.4}, "perfect crystal": {"r²SCAN": 1.0, "PBEsol": 0.5, "RPBE": 2.1, "spread": 1.6}}, "at_400_C": {"easiest direction": {"r²SCAN": 2.6, "PBEsol": 1.8, "RPBE": 2.5, "spread": 0.8}, "perfect crystal": {"r²SCAN": 6.6, "PBEsol": 6.3, "RPBE": 7.2, "spread": 0.9}}}}, "structures": {"of": "C as an interstitial, at the boundary, relaxed in r²SCAN", "cell_A": [[9.0838, 0.0, 0.0], [4.5419, 9.0292, 0.0], [0.0, 0.0, 28.2656]], "boundary_at_z_A": 14.13, "symbols": "W Si Si Si Si W Si Si Si Si W Si Si Si Si W Si Si Si Si W Si Si W Si Si W Si Si W Si Si W Si Si W Si Si W Si Si W Si Si W Si Si W Si Si W Si Si W Si Si W W Si Si W Si Si W Si Si W Si Si W Si Si W Si Si W Si Si W Si Si W Si Si W Si Si W Si Si W Si Si W W Si Si W Si Si W Si Si W Si Si W Si Si W Si Si W Si Si W Si Si W Si Si W Si Si W Si Si W Si Si W W Si Si W Si Si W Si Si W Si Si W Si Si W Si Si W Si Si W Si Si W Si Si W Si Si W Si Si W Si Si W C", "lowest_form_A": [[1.14, 0.5, 0.0], [3.41, 3.99, 1.12], [1.14, 2.72, 1.34], [1.14, 2.72, 26.92], [3.41, 3.99, 27.15], [5.68, 0.5, 0.0], [7.95, 3.99, 1.12], [5.68, 2.72, 1.34], [5.68, 2.72, 26.92], [7.95, 3.99, 27.15], [5.68, 5.01, 0.0], [7.95, 8.51, 1.12], [5.68, 7.23, 1.34], [5.68, 7.23, 26.92], [7.95, 8.51, 27.15], [10.22, 5.01, 0.0], [12.49, 8.51, 1.12], [10.22, 7.23, 1.34], [10.22, 7.23, 26.92], [12.49, 8.51, 27.15], [3.41, 1.68, 2.21], [1.14, 0.54, 2.76], [3.41, 3.94, 3.56], [1.14, 2.81, 4.1], [3.41, 1.69, 4.75], [1.14, 0.55, 5.42], [3.4, 3.95, 6.11], [1.14, 2.83, 6.7], [3.41, 1.69, 7.4], [1.14, 0.57, 8.02], [3.41, 3.98, 8.7], [1.13, 2.82, 9.31], [3.38, 1.73, 10.04], [1.13, 0.59, 10.57], [3.41, 3.98, 11.36], [1.13, 2.84, 12.06], [3.45, 1.76, 12.76], [1.13, 0.49, 13.02], [3.22, 3.98, 14.13], [1.13, 0.49, 15.25], [3.45, 1.77, 15.51], [1.13, 2.84, 16.21], [3.41, 3.98, 16.9], [1.14, 0.59, 17.69], [3.38, 1.73, 18.23], [1.14, 2.82, 18.95], [3.41, 3.98, 19.56], [1.14, 0.57, 20.24], [3.41, 1.69, 20.86], [1.14, 2.83, 21.56], [3.4, 3.95, 22.16], [1.14, 0.55, 22.85], [3.41, 1.69, 23.51], [1.14, 2.81, 24.17], [3.41, 3.94, 24.71], [1.14, 0.54, 25.51], [3.41, 1.68, 26.05], [7.95, 1.68, 2.21], [5.68, 0.54, 2.76], [7.95, 3.94, 3.56], [5.68, 2.81, 4.1], [7.95, 1.69, 4.75], [5.68, 0.55, 5.42], [7.95, 3.95, 6.11], [5.68, 2.83, 6.71], [7.95, 1.69, 7.4], [5.68, 0.58, 8.03], [7.94, 3.98, 8.7], [5.68, 2.84, 9.37], [7.97, 1.73, 10.04], [5.68, 0.58, 10.57], [7.94, 3.98, 11.36], [5.68, 2.85, 11.91], [7.9, 1.76, 12.76], [5.68, 0.53, 13.02], [8.13, 3.98, 14.13], [5.68, 0.54, 15.25], [7.9, 1.77, 15.51], [5.68, 2.85, 16.36], [7.94, 3.98, 16.9], [5.68, 0.58, 17.7], [7.97, 1.73, 18.23], [5.68, 2.84, 18.9], [7.94, 3.98, 19.56], [5.68, 0.58, 20.23], [7.95, 1.69, 20.86], [5.68, 2.83, 21.55], [7.95, 3.95, 22.16], [5.68, 0.55, 22.85], [7.95, 1.69, 23.51], [5.68, 2.81, 24.17], [7.95, 3.94, 24.71], [5.68, 0.54, 25.51], [7.95, 1.68, 26.05], [7.95, 6.19, 2.21], [5.68, 5.06, 2.76], [7.95, 8.46, 3.55], [5.68, 7.32, 4.1], [7.95, 6.2, 4.76], [5.68, 5.06, 5.42], [7.95, 8.46, 6.11], [5.68, 7.34, 6.71], [7.95, 6.21, 7.4], [5.68, 5.09, 8.03], [7.95, 8.49, 8.7], [5.68, 7.35, 9.36], [7.95, 6.22, 10.04], [5.68, 5.09, 10.58], [7.94, 8.49, 11.36], [5.68, 7.35, 11.9], [7.93, 6.32, 12.78], [5.68, 5.07, 13.04], [7.94, 8.55, 14.13], [5.68, 5.07, 15.23], [7.93, 6.32, 15.48], [5.68, 7.35, 16.37], [7.94, 8.49, 16.91], [5.68, 5.09, 17.69], [7.95, 6.22, 18.23], [5.68, 7.35, 18.9], [7.95, 8.49, 19.57], [5.68, 5.09, 20.24], [7.95, 6.21, 20.86], [5.68, 7.34, 21.56], [7.95, 8.47, 22.16], [5.68, 5.06, 22.85], [7.95, 6.2, 23.51], [5.68, 7.32, 24.17], [7.95, 8.46, 24.71], [5.68, 5.06, 25.51], [7.95, 6.19, 26.05], [12.49, 6.19, 2.21], [10.22, 5.06, 2.76], [12.49, 8.46, 3.55], [10.22, 7.32, 4.1], [12.49, 6.2, 4.76], [10.22, 5.06, 5.42], [12.49, 8.47, 6.11], [10.22, 7.35, 6.71], [12.49, 6.21, 7.4], [10.22, 5.09, 8.04], [12.49, 8.49, 8.7], [10.22, 7.35, 9.36], [12.48, 6.22, 10.04], [10.22, 5.09, 10.57], [12.49, 8.49, 11.36], [10.22, 7.38, 11.89], [12.5, 6.32, 12.78], [10.22, 5.17, 13.0], [12.5, 8.55, 14.13], [10.22, 5.17, 15.26], [12.5, 6.32, 15.48], [10.22, 7.38, 16.37], [12.49, 8.49, 16.91], [10.22, 5.09, 17.7], [12.48, 6.22, 18.23], [10.22, 7.35, 18.9], [12.49, 8.49, 19.57], [10.22, 5.09, 20.23], [12.49, 6.21, 20.86], [10.22, 7.35, 21.56], [12.49, 8.47, 22.16], [10.22, 5.06, 22.85], [12.49, 6.2, 23.51], [10.22, 7.32, 24.17], [12.49, 8.46, 24.71], [10.22, 5.06, 25.51], [12.49, 6.19, 26.05], [1.13, 3.16, 14.13]], "top_of_the_easiest_route_A": [[1.14, 0.5, 0.0], [3.41, 3.99, 1.12], [1.14, 2.72, 1.34], [1.14, 2.72, 26.92], [3.41, 3.99, 27.15], [5.68, 0.5, 0.0], [7.95, 3.99, 1.12], [5.68, 2.72, 1.34], [5.68, 2.72, 26.92], [7.95, 3.99, 27.15], [5.68, 5.01, 0.0], [7.95, 8.51, 1.12], [5.68, 7.23, 1.34], [5.68, 7.23, 26.92], [7.95, 8.51, 27.15], [10.22, 5.01, 0.0], [12.49, 8.51, 1.12], [10.22, 7.23, 1.34], [10.22, 7.23, 26.92], [12.49, 8.51, 27.15], [3.41, 1.68, 2.21], [1.14, 0.54, 2.75], [3.41, 3.94, 3.55], [1.14, 2.81, 4.09], [3.41, 1.68, 4.74], [1.14, 0.54, 5.41], [3.41, 3.95, 6.1], [1.14, 2.83, 6.7], [3.41, 1.68, 7.38], [1.14, 0.57, 8.02], [3.41, 3.97, 8.68], [1.14, 2.83, 9.34], [3.41, 1.7, 10.02], [1.14, 0.57, 10.55], [3.42, 3.98, 11.34], [1.12, 2.84, 11.92], [3.63, 1.68, 12.54], [0.92, 0.52, 12.98], [3.27, 3.92, 14.1], [1.23, 0.58, 15.25], [3.43, 1.76, 15.67], [1.14, 2.86, 16.4], [3.4, 3.99, 16.93], [1.12, 0.57, 17.71], [3.4, 1.71, 18.27], [1.13, 2.84, 18.93], [3.4, 3.98, 19.58], [1.13, 0.57, 20.25], [3.4, 1.69, 20.88], [1.13, 2.83, 21.56], [3.4, 3.95, 22.17], [1.13, 0.55, 22.86], [3.4, 1.69, 23.52], [1.13, 2.81, 24.18], [3.4, 3.95, 24.72], [1.13, 0.54, 25.51], [3.4, 1.68, 26.06], [7.95, 1.68, 2.21], [5.68, 0.54, 2.75], [7.95, 3.94, 3.55], [5.68, 2.81, 4.09], [7.95, 1.68, 4.75], [5.68, 0.54, 5.41], [7.95, 3.95, 6.1], [5.68, 2.83, 6.7], [7.95, 1.69, 7.4], [5.68, 0.57, 8.02], [7.95, 3.97, 8.69], [5.69, 2.83, 9.35], [7.95, 1.71, 10.02], [5.69, 0.56, 10.55], [7.96, 3.99, 11.35], [5.7, 2.84, 11.89], [7.9, 1.83, 12.79], [5.75, 0.49, 13.02], [7.93, 4.02, 14.14], [5.67, 0.53, 15.27], [7.96, 1.81, 15.5], [5.67, 2.85, 16.36], [7.94, 3.99, 16.91], [5.68, 0.57, 17.71], [7.94, 1.72, 18.23], [5.67, 2.84, 18.91], [7.94, 3.98, 19.58], [5.68, 0.57, 20.25], [7.94, 1.69, 20.87], [5.67, 2.83, 21.56], [7.94, 3.95, 22.17], [5.68, 0.55, 22.86], [7.95, 1.69, 23.52], [5.68, 2.81, 24.17], [7.95, 3.94, 24.72], [5.68, 0.54, 25.51], [7.95, 1.68, 26.06], [7.95, 6.19, 2.21], [5.68, 5.05, 2.75], [7.95, 8.46, 3.55], [5.68, 7.32, 4.09], [7.95, 6.2, 4.75], [5.68, 5.06, 5.41], [7.95, 8.46, 6.1], [5.68, 7.34, 6.7], [7.95, 6.2, 7.4], [5.68, 5.08, 8.02], [7.95, 8.48, 8.69], [5.68, 7.34, 9.36], [7.95, 6.22, 10.02], [5.69, 5.1, 10.57], [7.95, 8.45, 11.35], [5.68, 7.36, 11.91], [7.93, 6.33, 12.81], [5.65, 5.03, 13.02], [8.0, 8.57, 14.15], [5.66, 5.05, 15.25], [7.93, 6.34, 15.47], [5.67, 7.35, 16.36], [7.94, 8.47, 16.95], [5.68, 5.11, 17.7], [7.94, 6.23, 18.25], [5.67, 7.35, 18.91], [7.94, 8.49, 19.58], [5.67, 5.09, 20.25], [7.94, 6.21, 20.87], [5.67, 7.35, 21.56], [7.94, 8.47, 22.17], [5.68, 5.06, 22.85], [7.94, 6.2, 23.52], [5.68, 7.32, 24.17], [7.95, 8.46, 24.72], [5.68, 5.06, 25.51], [7.95, 6.19, 26.06], [12.49, 6.19, 2.21], [10.22, 5.05, 2.75], [12.49, 8.46, 3.55], [10.22, 7.32, 4.09], [12.49, 6.2, 4.75], [10.22, 5.06, 5.41], [12.49, 8.46, 6.1], [10.22, 7.34, 6.7], [12.5, 6.2, 7.4], [10.23, 5.08, 8.02], [12.5, 8.48, 8.69], [10.22, 7.34, 9.35], [12.49, 6.22, 10.03], [10.22, 5.09, 10.56], [12.48, 8.48, 11.33], [10.22, 7.33, 11.9], [12.47, 6.3, 12.8], [10.15, 5.06, 13.03], [12.51, 8.56, 14.13], [10.19, 5.04, 15.27], [12.48, 6.3, 15.48], [10.21, 7.36, 16.35], [12.49, 8.5, 16.9], [10.21, 5.1, 17.71], [12.49, 6.23, 18.23], [10.22, 7.35, 18.91], [12.48, 8.49, 19.57], [10.22, 5.09, 20.25], [12.49, 6.21, 20.87], [10.22, 7.35, 21.56], [12.49, 8.47, 22.17], [10.22, 5.07, 22.86], [12.49, 6.2, 23.52], [10.22, 7.32, 24.17], [12.49, 8.46, 24.71], [10.22, 5.06, 25.51], [12.49, 6.19, 26.06], [2.15, 1.87, 13.65]]}, "run_times": ["search for forms and paths on the learned potential PET-MAD, 2 runs (169 atoms): 27 to 1,415 s each on 16 vCPUs (AMD EPYC, Intel Xeon).", "r²SCAN relaxations of forms, paths and saddles in the DFT code, 20 runs (82 to 169 atoms): 76 to 12,133 s each on 8 vCPUs (AMD EPYC, Intel Xeon).", "search for forms and paths on the learned potential PET-MAD, 15 runs (82 to 169 atoms): 2 to 780 s each on 8 vCPUs (AMD EPYC, Intel Xeon).", "r²SCAN relaxations of forms, paths and saddles in the DFT code (169 atoms): 2,159 s on 32 vCPUs (AMD EPYC).", "r²SCAN single point, with a search for lower electronic states, in the DFT code, 10 runs (169 to 433 atoms): 37 to 61 s each on one H100.", "PBEsol stresses of the perfect crystal, for its lattice, in the DFT code (3 atoms): 22 s on 16 vCPUs (AMD EPYC).", "PBEsol single point, with a search for lower electronic states, in the DFT code, 6 runs (169 to 433 atoms): 23 to 32 s each on one H100.", "RPBE stresses of the perfect crystal, for its lattice, in the DFT code (3 atoms): 25 s on 16 vCPUs (AMD EPYC).", "RPBE single point, with a search for lower electronic states, in the DFT code, 6 runs (169 to 433 atoms): 23 to 35 s each on one H100.", "r²SCAN single point, with a search for lower electronic states, in the DFT code (168 atoms): 713 s on 16 vCPUs (Intel Xeon).", "PBEsol single point, with a search for lower electronic states, in the DFT code (168 atoms): 290 s on 16 vCPUs (AMD EPYC 9R45).", "RPBE single point, with a search for lower electronic states, in the DFT code (168 atoms): 879 s on 16 vCPUs (Intel Xeon).", "r²SCAN single point, with a search for lower electronic states, in the DFT code, 5 runs (81 to 82 atoms): 298 to 390 s each on 8 vCPUs (AMD EPYC, Intel Xeon).", "PBEsol single point, with a search for lower electronic states, in the DFT code, 4 runs (81 to 82 atoms): 93 to 498 s each on 8 vCPUs (AMD EPYC, Intel Xeon).", "RPBE single point, with a search for lower electronic states, in the DFT code, 4 runs (81 to 82 atoms): 140 to 310 s each on 8 vCPUs (AMD EPYC, Intel Xeon).", "r²SCAN relaxation (82 atoms): 100 s on 8 vCPUs (Intel Xeon).", "r²SCAN relaxation, 2 runs (433 atoms): 15 to 18 s each on one H100."]}